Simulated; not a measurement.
{"material": "F-43m GaSb(110) on R-3m CsICl₂(10-11)", "family": "junctions of semiconductors and insulators", "design": {"substrate": "CsICl2", "film": "GaSb", "fit": 1}, "method": "One abrupt interface between two stoichiometric slabs in vacuum, at 0 K, with the film strained to the substrate. Indices are on the axes of each space group's standard setting. Each crystal was relaxed beforehand in r²SCAN+rVV10 in VASP. The learned potential PET-MAD ranked its faces and endings, and with D3 chose the arrangement, and but for magnetic metals and some other magnets set the film's thinning and inner displacements and each slab's far face, which DFT holds as they are. r²SCAN+rVV10 in our DFT code (PAW, 480 eV, dipole correction) relaxed up to 6 Å on each side of the interface, and the same atoms of each slab alone, for up to three pairs of endings. The values are those of the pair with the highest work of separation less the cost of its two cuts, which is the potential's less what the bare slabs gain in DFT. Band edges are those of the unstrained bulk crystals in HSE06, plus any spin–orbit shift from r²SCAN in VASP, lined up by the atoms' potentials in each slab's middle, and followed to the interface along any field there.", "check_against_measurements": {"summary": "The valence offsets were compared with published measurements on 103 pairs, whatever face was measured, and the conduction offsets on 40, many of them derived from measured gaps. They were 0.91 and 0.93 eV off (root mean square). Half of the valence offsets were within 0.38 eV, but 19 missed by over 1 eV, and the worst by 3.9 eV. Sorted afterwards, those with a face that is said to be made neutral by a partly filled plane, or with a warning of a field, did no better than predicting no change, and those with a gap of over 6 eV were about 1.2 eV off. The work and the dipole are unchecked. About a fifth of the library was added after this comparison: most of its magnets, ordered alloys and semimetals, every crystal of over 24 atoms, and those with Pr, Nd or a noble gas.", "properties": {"valence offset": {"bar": "missed, with a mean error in a change of 0.92 eV, against a bar of 0.35 and 1.76 for predicting no change", "least_change_taken_as_resolved": "0.95 eV"}, "conduction offset": {"bar": "missed, with a mean error in a change of 0.70 eV, against a bar of 0.35 and 1.42 for predicting no change", "least_change_taken_as_resolved": "0.95 eV"}}}, "known_limit": "Our DFT code often warns that a k-mesh, which is shifted off Γ, lacks the crystal's symmetry. For 107 bulk crystals with that warning, the HSE06 gaps were within 0.1 eV of VASP's. Its effect on the slabs is untested.", "warnings": ["Nothing tests how far the two crystals would react in time, or whether this interface could be grown. Other faces, endings or oxygen contents can give very different values."], "caution": "Some of these results are doubtful; see the notes after them.", "substrate": {"formula": "CsICl2", "space_group": "R-3m", "lattice_lengths_A": [6.236, 6.236, 12.248], "face": "(10-11)", "cells_in_the_ending": 2, "outer_planes_before_relaxing": "I, Cl₂ at 1.0 Å, Cs₂ at 2.5 Å", "on_the_relaxed_bare_face": "each element's outermost atom lies at a depth of 0.0 Å for I, 0.1 Å for Cl and 2.1 Å for Cs", "hse06_gap_eV": 3.21, "r2scan_rvv10_gap_without_spin_orbit_coupling_eV": 2.47, "spin_orbit_coupling_included": true, "bare_ionisation_energy_eV": 7.76, "bare_electron_affinity_eV": 4.55}, "film": {"formula": "GaSb", "space_group": "F-43m", "lattice_lengths_A": [6.11, 6.11, 6.11], "face": "(110)", "cells_in_the_ending": 1, "outer_planes_before_relaxing": "GaSb, GaSb at 2.2 Å", "on_the_relaxed_bare_face": "each element's outermost atom lies at a depth of 0.0 Å for Sb and 0.7 Å for Ga", "note": "The lattice lengths are the unstrained crystal's, and the bare levels the strained film's.", "hse06_gap_eV": 0.61, "r2scan_rvv10_gap_without_spin_orbit_coupling_eV": 0.49, "spin_orbit_coupling_included": true, "bare_ionisation_energy_eV": 4.61, "bare_electron_affinity_eV": 4.0}, "fit": "4 cells of GaSb(110) on 4 of CsICl₂(10-11), with [1-11] along [01-1-1], in 111.3 Å² and 152 atoms; the film is strained by +3.3% and +2.1% in the plane and −1.3% along its normal", "values": {"valence_offset_eV": 2.61, "conduction_offset_eV": 0.02, "work_of_separation_J_per_m2": 1.06, "shortest_distance_across_A": 2.27, "interface_dipole_eV": -0.53, "alignment": "between types I and II, as the two conduction edges are nearly level"}, "standard_errors": {"work_of_separation_J_per_m2": 0.01, "interface_dipole_eV": 0.02}, "definitions": {"valence_offset_eV": "The film's valence edge less the substrate's.", "conduction_offset_eV": "The film's conduction edge less the substrate's.", "work_of_separation_J_per_m2": "The energy to part the interface into two relaxed slabs, with the film still strained.", "shortest_distance_across_A": "The shortest distance between an atom of the substrate and one of the film.", "interface_dipole_eV": "How far joining raises the film's levels against the substrate's, from where a common vacuum level puts them.", "standard_errors": "Rough allowances for tied endings, a field in a slab, charge in r²SCAN's bands or a semimetal's gap on the k-mesh. They aren't statistical, and leave out the method's own error."}, "search": ["the learned potential PET-MAD, with D3's dispersion, relaxed 32 placings of 2 pairs of endings, and has a work of separation of 1.08 J/m² for this one", "CsICl₂(10-11) is made neutral by a partly filled outer plane, and ends, before relaxing and in 2 cells of its face, in I, Cl₂ at 1.0 Å, Cs₂ at 2.5 Å", "GaSb ends, before relaxing and in one cell of its face, in GaSb, GaSb at 2.2 Å"], "other_endings": ["in the same DFT with CsICl₂ ending in Cl, I at 1.0 Å, Cl at 2.1 Å, which ranks 0.00 J/m² behind: valence offset +2.62 eV, conduction offset +0.03 eV, dipole −0.50 eV and work of separation 1.07 J/m², with a bare ionisation energy of 7.73 eV for CsICl₂ and Ga–Cl nearest across (its joined cell's furthest atom, of I, moved 5.27 Å; less sure, for a rearranged joined cell, a rearranged bare slab and the start of a reaction or of mixing)", "another pair of endings ties with the first, in this ranking or in the potential's alone, so its values could have come first"], "bonding": "shortest distance across 2.27 Å (Ga–Cl, the film's atom first); contacts within 1.17 times their covalent radii and 0.7 Å of both atoms' shortest: Ga–Cl 2.7 per nm² at 2.27–2.28 Å, Sb–Cl 0.9 per nm² at 2.43 Å, Ga–I 0.9 per nm² at 2.62 Å, Sb–I 0.9 per nm² at 2.77 Å, Sb–Cs 1.8 per nm² at 3.85–3.92 Å", "structure": {"cell_A": [[-3.743, -10.224, 0.0], [10.887, 0.0, 0.0], [0.0, 0.0, 57.6]], "symbols": "I Cl Cl Cs Cs Cl Cl I I Cl Cl Cs Cs Cl Cl I I Cl Cl Cs Cs Cl Cl I I Cl Cl Cs Cs Cl Cl I I Cl Cl Cs Cs Cl Cl I I Cl Cl Cs Cs Cl Cl I I Cl Cl Cs Cs Cl Cl I I Cl Cl Cs Cs Cl Cl I Ga Sb Ga Sb Ga Sb Ga Sb Ga Sb Ga Sb Ga Sb Ga Sb Ga Sb Ga Sb Ga Sb Ga Sb Ga Sb Ga Sb Ga Sb Ga Sb Ga Sb Ga Sb Ga Sb Ga Sb Ga Sb Ga Sb Ga Sb Ga Sb Ga Sb Ga Sb Ga Sb Ga Sb Ga Sb Ga Sb Ga Sb Ga Sb Ga Sb Ga Sb Ga Sb Ga Sb Ga Sb Ga Sb Ga Sb Ga Sb Ga Sb Ga Sb Ga Sb Ga Sb", "substrate_atoms": 64, "positions_from_the_learned_potential_A": [[-0.43, -8.62, 7.59], [-2.8, -9.43, 8.39], [1.92, -7.93, 7.07], [3.62, -1.19, 10.08], [9.41, -1.22, 9.87], [-0.81, -8.15, 11.5], [6.44, -3.15, 11.17], [-2.74, -9.49, 12.49], [2.7, -9.57, 12.35], [9.99, -0.62, 13.49], [4.55, -0.62, 13.49], [0.0, -7.61, 14.93], [7.31, -2.5, 14.93], [-2.68, -9.48, 16.37], [2.76, -9.48, 16.37], [10.04, -0.59, 17.4], [4.59, -0.59, 17.4], [8.12, -1.93, 18.43], [0.81, -7.04, 18.43], [-1.87, -8.92, 19.87], [3.57, -8.92, 19.87], [10.08, -0.56, 21.32], [4.64, -0.56, 21.32], [8.18, -1.87, 22.4], [0.89, -7.0, 22.39], [6.23, -3.19, 23.47], [-1.04, -8.34, 23.43], [8.88, -5.04, 24.55], [5.45, -0.0, 24.68], [6.77, -2.31, 26.95], [3.37, -8.32, 27.13], [-0.22, -7.41, 26.77], [1.44, -3.51, 7.59], [-0.93, -4.32, 8.39], [3.79, -2.82, 7.07], [1.75, -6.31, 10.08], [7.53, -6.33, 9.87], [1.06, -3.04, 11.5], [4.57, -8.26, 11.17], [-0.87, -4.38, 12.49], [4.58, -4.46, 12.35], [8.12, -5.74, 13.49], [2.68, -5.74, 13.49], [1.87, -2.5, 14.93], [5.44, -7.61, 14.93], [-0.81, -4.37, 16.37], [4.64, -4.37, 16.37], [8.17, -5.71, 17.4], [2.72, -5.71, 17.4], [6.25, -7.04, 18.43], [2.68, -1.93, 18.43], [0.0, -3.8, 19.87], [5.44, -3.8, 19.87], [8.21, -5.68, 21.32], [2.76, -5.68, 21.32], [6.33, -7.02, 22.41], [2.76, -1.91, 22.42], [4.47, -8.35, 23.56], [0.9, -3.24, 23.57], [-3.59, -10.19, 24.81], [3.61, -5.22, 24.92], [6.68, -5.91, 27.17], [3.09, -0.92, 27.13], [-0.52, -2.91, 27.16], [4.1, -1.99, 49.78], [2.99, -4.3, 50.53], [3.79, -5.44, 48.25], [6.49, -5.41, 48.16], [0.2, -4.19, 46.04], [2.91, -4.17, 46.05], [3.8, -5.47, 43.91], [2.85, -7.99, 43.91], [0.19, -4.19, 41.78], [2.89, -4.16, 41.78], [3.8, -5.47, 39.64], [2.85, -7.99, 39.64], [0.19, -4.19, 37.51], [2.89, -4.16, 37.51], [3.8, -5.47, 35.38], [2.85, -7.99, 35.38], [0.21, -4.19, 33.27], [2.9, -4.16, 33.26], [3.77, -5.4, 31.08], [2.89, -7.97, 31.11], [0.47, -4.14, 29.23], [3.04, -4.39, 28.79], [0.44, -4.55, 49.78], [-0.66, -6.86, 50.53], [0.13, -7.99, 48.25], [2.83, -7.96, 48.16], [7.43, -6.75, 46.04], [-0.75, -6.73, 46.05], [0.15, -8.02, 43.91], [2.93, -0.33, 43.91], [7.42, -6.74, 41.78], [-0.77, -6.72, 41.78], [0.15, -8.02, 39.64], [2.93, -0.33, 39.64], [7.42, -6.74, 37.51], [-0.77, -6.72, 37.51], [0.15, -8.02, 35.38], [2.93, -0.33, 35.38], [7.42, -6.74, 33.24], [-0.76, -6.72, 33.23], [0.21, -8.09, 31.11], [2.89, -0.33, 31.13], [7.27, -6.94, 29.1], [-0.89, -6.5, 29.29], [4.02, -9.66, 49.78], [6.65, -1.75, 50.53], [7.45, -2.88, 48.25], [-0.74, -2.85, 48.16], [3.86, -1.64, 46.04], [6.56, -1.62, 46.05], [7.46, -2.91, 43.91], [6.51, -5.44, 43.91], [3.85, -1.63, 41.78], [6.55, -1.6, 41.78], [7.46, -2.91, 39.64], [6.51, -5.44, 39.64], [3.85, -1.63, 37.51], [6.55, -1.6, 37.51], [7.46, -2.91, 35.38], [6.51, -5.44, 35.38], [3.84, -1.63, 33.24], [6.56, -1.61, 33.21], [7.51, -2.96, 31.07], [6.47, -5.43, 31.14], [3.7, -1.85, 29.09], [6.42, -1.43, 29.16], [7.67, -7.1, 49.78], [6.57, -9.41, 50.53], [0.22, -0.33, 48.25], [2.92, -0.3, 48.16], [3.77, -9.31, 46.04], [6.48, -9.28, 46.05], [0.23, -0.35, 43.91], [-0.72, -2.88, 43.91], [3.76, -9.3, 41.78], [6.46, -9.27, 41.78], [0.23, -0.35, 39.64], [-0.72, -2.88, 39.64], [3.76, -9.3, 37.51], [6.46, -9.27, 37.51], [0.23, -0.35, 35.38], [-0.72, -2.88, 35.38], [3.77, -9.29, 33.24], [6.47, -9.26, 33.26], [0.19, -0.27, 31.07], [-0.69, -2.83, 31.2], [4.06, -9.25, 29.06], [6.67, -9.48, 28.75]], "relaxed_positions_A": [[-0.43, -8.62, 7.59], [-2.8, -9.43, 8.39], [1.92, -7.93, 7.07], [3.62, -1.19, 10.08], [9.41, -1.22, 9.87], [-0.81, -8.15, 11.5], [6.44, -3.15, 11.17], [-2.74, -9.49, 12.49], [2.7, -9.57, 12.35], [9.99, -0.62, 13.49], [4.55, -0.62, 13.49], [0.0, -7.61, 14.93], [7.31, -2.5, 14.93], [-2.68, -9.48, 16.37], [2.76, -9.48, 16.37], [10.04, -0.59, 17.4], [4.59, -0.59, 17.4], [8.12, -1.93, 18.43], [0.81, -7.04, 18.43], [-1.87, -8.92, 19.87], [3.57, -8.92, 19.87], [10.08, -0.56, 21.32], [4.64, -0.56, 21.32], [8.16, -1.87, 22.38], [0.86, -7.0, 22.36], [6.19, -3.19, 23.37], [-1.08, -8.36, 23.33], [8.81, -5.06, 24.61], [5.43, 0.0, 24.76], [6.74, -2.34, 26.9], [3.46, -8.36, 27.04], [-0.17, -7.41, 26.74], [1.44, -3.51, 7.59], [-0.93, -4.32, 8.39], [3.79, -2.82, 7.07], [1.75, -6.31, 10.08], [7.53, -6.33, 9.87], [1.06, -3.04, 11.5], [4.57, -8.26, 11.17], [-0.87, -4.38, 12.49], [4.58, -4.46, 12.35], [8.12, -5.74, 13.49], [2.68, -5.74, 13.49], [1.87, -2.5, 14.93], [5.44, -7.61, 14.93], [-0.81, -4.37, 16.37], [4.64, -4.37, 16.37], [8.17, -5.71, 17.4], [2.72, -5.71, 17.4], [6.25, -7.04, 18.43], [2.68, -1.93, 18.43], [0.0, -3.8, 19.87], [5.44, -3.8, 19.87], [8.21, -5.68, 21.32], [2.76, -5.68, 21.32], [6.3, -7.02, 22.38], [2.73, -1.92, 22.4], [4.43, -8.36, 23.47], [0.86, -3.24, 23.48], [-3.57, -10.14, 24.95], [3.62, -5.25, 25.07], [6.66, -6.0, 27.09], [3.08, -0.97, 27.05], [-0.46, -2.94, 27.09], [4.11, -1.98, 49.75], [3.0, -4.29, 50.5], [3.8, -5.43, 48.22], [6.49, -5.4, 48.13], [0.2, -4.18, 46.01], [2.91, -4.16, 46.02], [3.81, -5.45, 43.88], [2.85, -7.98, 43.88], [0.19, -4.18, 41.75], [2.9, -4.15, 41.74], [3.81, -5.45, 39.61], [2.85, -7.98, 39.61], [0.19, -4.18, 37.48], [2.9, -4.15, 37.48], [3.81, -5.45, 35.35], [2.85, -7.98, 35.35], [0.2, -4.19, 33.25], [2.89, -4.14, 33.23], [3.77, -5.41, 31.08], [2.9, -7.97, 31.07], [0.46, -4.14, 29.24], [3.04, -4.38, 28.78], [0.45, -4.54, 49.75], [-0.66, -6.85, 50.5], [0.14, -7.98, 48.22], [2.84, -7.95, 48.13], [7.43, -6.74, 46.01], [-0.75, -6.72, 46.02], [0.15, -8.01, 43.88], [2.94, -0.31, 43.88], [7.42, -6.73, 41.75], [-0.76, -6.7, 41.74], [0.15, -8.01, 39.61], [2.94, -0.31, 39.61], [7.42, -6.73, 37.48], [-0.76, -6.7, 37.48], [0.15, -8.01, 35.35], [2.94, -0.31, 35.35], [7.43, -6.73, 33.22], [-0.75, -6.72, 33.2], [0.21, -8.09, 31.09], [2.89, -0.33, 31.1], [7.28, -6.93, 29.08], [-0.89, -6.51, 29.26], [4.02, -9.65, 49.75], [6.66, -1.74, 50.5], [7.45, -2.87, 48.22], [-0.73, -2.84, 48.13], [3.86, -1.63, 46.01], [6.57, -1.6, 46.02], [7.47, -2.9, 43.88], [6.51, -5.43, 43.88], [3.85, -1.62, 41.75], [6.55, -1.59, 41.74], [7.47, -2.9, 39.61], [6.51, -5.43, 39.61], [3.85, -1.62, 37.48], [6.55, -1.59, 37.48], [7.47, -2.9, 35.35], [6.51, -5.43, 35.35], [3.85, -1.62, 33.21], [6.56, -1.6, 33.18], [7.51, -2.96, 31.05], [6.46, -5.43, 31.11], [3.7, -1.84, 29.07], [6.41, -1.43, 29.13], [7.68, -7.09, 49.75], [6.57, -9.4, 50.5], [0.22, -0.31, 48.22], [2.92, -0.28, 48.13], [3.77, -9.29, 46.01], [6.48, -9.27, 46.02], [0.24, -0.34, 43.88], [-0.72, -2.87, 43.88], [3.77, -9.29, 41.75], [6.47, -9.26, 41.74], [0.24, -0.34, 39.61], [-0.72, -2.87, 39.61], [3.77, -9.29, 37.48], [6.47, -9.26, 37.48], [0.24, -0.34, 35.35], [-0.72, -2.87, 35.35], [3.76, -9.29, 33.21], [6.46, -9.24, 33.23], [0.19, -0.26, 31.08], [-0.7, -2.81, 31.18], [4.05, -9.27, 29.04], [6.66, -9.48, 28.75]], "largest_force_eV_per_A": 0.019}, "notes_on_the_results": {"warnings": ["CsICl₂'s bare levels, and so the dipole, are those of its partly filled plane, and may be far from a real surface's. So may the line-up, where the crystals hardly bond.", "The joined cell has rearranged, moving an atom of Cl in CsICl₂ by 3.0 Å, and another search could end elsewhere.", "The crystals have begun to react or mix, and the values include that. These atoms have lost at least half of their shortest bonds to their own crystal, and are bonded to the other: 2 Cl of CsICl₂ (from I to Ga), 1 I of CsICl₂ (from Cl to Sb) and 1 I of CsICl₂ (from Cl to Ga).", "Alone, the slab of CsICl₂ has rearranged, moving an atom of Cl by 2.1 Å. Its bare levels are that slab's, and the work is measured against it."]}, "run_times": ["structure search with the learned potential PET-MAD and D3 (152 atoms): 382 s on 16 vCPUs (AMD EPYC).", "r²SCAN+rVV10 potentials and edges of a bulk crystal in our DFT code, 2 runs (2 to 4 atoms): 4 to 6 s each on 16 vCPUs (AMD EPYC, Intel Xeon).", "HSE06 band edges of a bulk crystal in our DFT code, 2 runs (2 to 4 atoms): 6 to 8 s each on 16 vCPUs (AMD EPYC).", "r²SCAN+rVV10 relaxation of a slab in our DFT code, 5 runs (64 to 152 atoms): 102 to 923 s each on 16 vCPUs (Intel Xeon).", "r²SCAN+rVV10 single point of a slab in our DFT code, 5 runs (64 to 152 atoms): 47 to 304 s each on 16 vCPUs (Intel Xeon)."]}